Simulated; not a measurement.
{"material": "P2₁/c LaVO₄(001) on R-3m Bi₂Te₃(0001)", "family": "junctions of semiconductors and insulators", "design": {"substrate": "Bi2Te3", "film": "LaVO4", "fit": 1}, "method": "One abrupt interface between two stoichiometric slabs in vacuum, at 0 K, with the film strained to the substrate. Indices are on the axes of each space group's standard setting. Each crystal was relaxed beforehand in r²SCAN+rVV10 in VASP. The learned potential PET-MAD ranked its faces and endings, and with D3 chose the arrangement, and but for magnetic metals and some other magnets set the film's thinning and inner displacements and each slab's far face, which DFT holds as they are. r²SCAN+rVV10 in our DFT code (PAW, 480 eV, dipole correction) relaxed up to 6 Å on each side of the interface, and the same atoms of each slab alone, for up to three pairs of endings. The values are those of the pair with the highest work of separation less the cost of its two cuts, which is the potential's less what the bare slabs gain in DFT. Band edges are those of the unstrained bulk crystals in HSE06, plus any spin–orbit shift, lined up by the atoms' potentials in each slab's middle, and followed to the interface along any field there. The spin–orbit shifts of Bi₂Te₃ are HSE06's own, on that build. They're how far the whole zone's edges move, against the mean potential, when the coupling is turned on. The spin–orbit shifts of LaVO₄ are from r²SCAN in VASP.", "check_against_measurements": {"summary": "The valence offsets were compared with published measurements on 103 pairs, whatever face was measured, and the conduction offsets on 40, many of them derived from measured gaps. They were 0.91 and 0.93 eV off (root mean square). Half of the valence offsets were within 0.38 eV, but 19 missed by over 1 eV, and the worst by 3.9 eV. Sorted afterwards, those with a face that is said to be made neutral by a partly filled plane, or with a warning of a field, did no better than predicting no change, and those with a gap of over 6 eV were about 1.2 eV off. The work and the dipole are unchecked. About a fifth of the library was added after this comparison: most of its magnets, ordered alloys and semimetals, every crystal of over 24 atoms, and those with Pr, Nd or a noble gas.", "properties": {"valence offset": {"bar": "missed, with a mean error in a change of 0.92 eV, against a bar of 0.35 and 1.76 for predicting no change", "least_change_taken_as_resolved": "0.95 eV"}, "conduction offset": {"bar": "missed, with a mean error in a change of 0.70 eV, against a bar of 0.35 and 1.42 for predicting no change", "least_change_taken_as_resolved": "0.95 eV"}}}, "known_limit": "Our DFT code often warns that a k-mesh, which is shifted off Γ, lacks the crystal's symmetry. For 107 bulk crystals with that warning, the HSE06 gaps were within 0.1 eV of VASP's. Its effect on the slabs is untested.", "warnings": ["Nothing tests how far the two crystals would react in time, or whether this interface could be grown. Other faces, endings or oxygen contents can give very different values."], "caution": "Some of these results are doubtful; see the notes after them.", "substrate": {"formula": "Bi2Te3", "space_group": "R-3m", "lattice_lengths_A": [4.393, 4.393, 31.582], "face": "(0001)", "cells_in_the_ending": 1, "outer_planes_before_relaxing": "Te, Bi at 1.7 Å", "on_the_relaxed_bare_face": "each element's outermost atom lies at a depth of 0.0 Å for Te and 1.7 Å for Bi", "hse06_gap_eV": 0.08, "r2scan_rvv10_gap_without_spin_orbit_coupling_eV": 0.72, "spin_orbit_coupling_included": true, "bare_ionisation_energy_eV": 5.3, "bare_electron_affinity_eV": 5.21}, "film": {"formula": "LaVO4", "space_group": "P2_1/c", "lattice_lengths_A": [6.707, 7.258, 8.361], "face": "(001)", "cells_in_the_ending": 1, "outer_planes_before_relaxing": "O, O₂ at 0.7 Å, LaV at 1.3 Å, LaO₂ at 1.6 Å", "on_the_relaxed_bare_face": "each element's outermost atom lies at a depth of 0.0 Å for O, 1.0 Å for V and 1.4 Å for La", "note": "The lattice lengths are the unstrained crystal's, and the bare levels the strained film's.", "hse06_gap_eV": 5.1, "r2scan_rvv10_gap_without_spin_orbit_coupling_eV": 3.9, "spin_orbit_coupling_included": true, "bare_ionisation_energy_eV": 8.54, "bare_electron_affinity_eV": 3.44}, "fit": "2 cells of LaVO₄(001) on 6 of Bi₂Te₃(0001), with [010] along [10-10], in 100.3 Å² and 234 atoms; the film is strained by +4.8% and −1.8% in the plane and −1.0% along its normal", "values": {"valence_offset_eV": -3.27, "conduction_offset_eV": 1.75, "work_of_separation_J_per_m2": 0.28, "shortest_distance_across_A": 3.06, "interface_dipole_eV": -0.02, "alignment": "straddling (type I), with the lower conduction edge in Bi₂Te₃ and the higher valence edge in Bi₂Te₃"}, "standard_errors": {}, "definitions": {"valence_offset_eV": "The film's valence edge less the substrate's.", "conduction_offset_eV": "The film's conduction edge less the substrate's.", "work_of_separation_J_per_m2": "The energy to part the interface into two relaxed slabs, with the film still strained.", "shortest_distance_across_A": "The shortest distance between an atom of the substrate and one of the film.", "interface_dipole_eV": "How far joining raises the film's levels against the substrate's, from where a common vacuum level puts them."}, "search": ["the learned potential PET-MAD, with D3's dispersion, relaxed 32 placings, and has a work of separation of 0.26 J/m² for this one", "Bi₂Te₃ ends, before relaxing and in one cell of its face, in Te, Bi at 1.7 Å", "LaVO₄ ends, before relaxing and in one cell of its face, in O, O₂ at 0.7 Å, LaV at 1.3 Å, LaO₂ at 1.6 Å"], "other_endings": [], "bonding": "shortest distance across 3.06 Å (O–Te, the film's atom first); contacts within 1.17 times their covalent radii and 0.7 Å of both atoms' shortest: none", "structure": {"cell_A": [[0.0, 7.609, 0.0], [-13.18, 0.0, 0.0], [0.0, 0.0, 64.0]], "symbols": "Te Bi Te Bi Te Te Bi Te Bi Te Te Bi Te Bi Te Te Bi Te Bi Te Te Bi Te Bi Te Te Bi Te Bi Te Te Bi Te Bi Te Te Bi Te Bi Te Te Bi Te Bi Te Te Bi Te Bi Te Te Bi Te Bi Te Te Bi Te Bi Te Te Bi Te Bi Te Te Bi Te Bi Te Te Bi Te Bi Te Te Bi Te Bi Te Te Bi Te Bi Te Te Bi Te Bi Te O O O V La O O La V O O O O O O V La O O La V O O O O O O V La O O La V O O O O O O V La O O La V O O O O O O V La O O La V O O O O O O V La O O La V O O O O O O V La O O La V O O O O O O V La O O La V O O O O O O V La O O La V O O O O O O V La O O La V O O O O O O V La O O La V O O O O O O V La O O La V O O O", "substrate_atoms": 90, "positions_from_the_learned_potential_A": [[-8.78, 0.0, 6.73], [-6.58, 1.27, 8.44], [-8.78, 2.54, 10.5], [-8.79, 0.0, 12.54], [-6.59, 1.27, 14.26], [-8.79, 2.54, 17.27], [-6.59, 3.8, 18.99], [-6.59, 1.27, 21.03], [-8.79, 2.54, 23.06], [-6.59, 3.8, 24.78], [-6.59, 1.27, 27.8], [-8.79, 2.54, 29.51], [-8.8, 0.01, 31.56], [-6.6, 1.28, 33.61], [-8.77, 2.56, 35.32], [-10.98, 3.81, 6.73], [-8.78, 5.08, 8.44], [-10.98, 6.34, 10.5], [-10.98, 3.8, 12.54], [-8.79, 5.07, 14.26], [-10.98, 6.34, 17.27], [-8.79, 7.61, 18.99], [-8.79, 5.07, 21.03], [-10.98, 6.34, 23.06], [-8.79, 7.61, 24.78], [-8.79, 5.07, 27.8], [-10.98, 6.34, 29.51], [-10.94, 3.79, 31.55], [-8.79, 5.08, 33.65], [-11.06, 6.29, 35.28], [-4.39, 0.0, 6.73], [-2.19, 1.27, 8.44], [-4.39, 2.54, 10.5], [-4.39, 0.0, 12.54], [-2.2, 1.27, 14.26], [-4.39, 2.54, 17.27], [-2.2, 3.8, 18.99], [-2.2, 1.27, 21.03], [-4.39, 2.54, 23.06], [-2.2, 3.8, 24.78], [-2.2, 1.27, 27.8], [-4.39, 2.54, 29.51], [-4.4, 0.02, 31.53], [-2.21, 1.26, 33.59], [-4.38, 2.58, 35.24], [-6.58, 3.81, 6.73], [-4.39, 5.08, 8.44], [-6.59, 6.34, 10.5], [-6.59, 3.8, 12.54], [-4.39, 5.07, 14.26], [-6.59, 6.34, 17.27], [-4.39, 7.61, 18.99], [-4.39, 5.07, 21.03], [-6.59, 6.34, 23.06], [-4.39, 7.61, 24.78], [-4.39, 5.07, 27.8], [-6.59, 6.34, 29.51], [-6.59, 3.8, 31.59], [-4.4, 5.09, 33.61], [-6.6, 6.35, 35.39], [-13.17, 0.0, 6.73], [-10.98, 1.27, 8.44], [-13.18, 2.54, 10.5], [-13.18, 0.0, 12.54], [-10.98, 1.27, 14.26], [-13.18, 2.54, 17.27], [-10.98, 3.8, 18.99], [-10.98, 1.27, 21.03], [-13.18, 2.54, 23.06], [-10.98, 3.8, 24.78], [-10.98, 1.27, 27.8], [-0.0, 2.54, 29.51], [-13.17, 7.6, 31.56], [-10.99, 1.24, 33.65], [-0.05, 2.53, 35.3], [-2.19, 3.81, 6.73], [-13.17, 5.08, 8.44], [-2.19, 6.34, 10.5], [-2.2, 3.8, 12.54], [-0.0, 5.07, 14.26], [-2.2, 6.34, 17.27], [-0.0, 7.61, 18.99], [-0.0, 5.07, 21.03], [-2.2, 6.34, 23.06], [-0.0, 7.61, 24.78], [-13.18, 5.07, 27.8], [-2.2, 6.34, 29.51], [-2.25, 3.81, 31.55], [-0.02, 5.06, 33.55], [-2.13, 6.32, 35.26], [-9.15, 6.08, 57.27], [-6.74, 4.55, 56.58], [-8.64, 1.85, 56.74], [-7.84, 5.82, 56.22], [-11.09, 5.82, 55.88], [-10.94, 3.32, 55.84], [-6.72, 7.15, 55.99], [-6.56, 2.07, 55.54], [-9.79, 2.06, 55.55], [-8.79, 5.43, 54.83], [-10.79, 0.68, 55.21], [-8.79, 2.35, 54.18], [-6.51, 3.91, 53.87], [-11.09, 5.79, 53.39], [-6.26, 1.08, 53.33], [-11.99, 4.47, 52.73], [-8.67, 4.43, 52.65], [-8.52, 7.1, 52.46], [-10.85, 3.27, 52.31], [-10.68, 0.67, 52.25], [-7.38, 0.71, 52.09], [-6.48, 4.95, 51.52], [-8.29, 2.05, 51.51], [-6.32, 0.24, 50.86], [-10.65, 6.3, 50.65], [-8.68, 4.49, 50.0], [-10.5, 1.59, 49.99], [-9.59, 5.83, 49.41], [-6.28, 5.89, 49.25], [-6.09, 3.27, 49.13], [-8.48, 7.08, 49.03], [-8.29, 2.09, 48.91], [-11.56, 2.02, 48.74], [-10.66, 5.39, 48.16], [-5.89, 0.68, 48.15], [-10.51, 2.5, 47.5], [-8.25, 4.04, 47.29], [-6.29, 5.86, 46.64], [-8.1, 1.15, 46.63], [-7.19, 4.52, 46.06], [-10.46, 4.45, 45.89], [-10.27, 7.07, 45.77], [-6.08, 3.27, 45.67], [-5.89, 0.65, 45.55], [-9.16, 0.71, 45.38], [-8.26, 4.95, 44.8], [-10.07, 2.05, 44.79], [-8.1, 0.24, 44.15], [-5.84, 6.3, 43.93], [-10.46, 4.49, 43.29], [-5.69, 1.59, 43.28], [-11.39, 5.83, 42.7], [-8.09, 5.86, 42.55], [-7.9, 3.26, 42.47], [-10.24, 7.04, 42.33], [-10.08, 2.12, 42.18], [-6.75, 2.06, 42.05], [-5.93, 5.45, 41.47], [-7.61, 0.72, 41.38], [-5.62, 2.65, 40.94], [-9.94, 4.23, 40.61], [-7.94, 5.84, 39.49], [-9.91, 1.1, 40.0], [-8.96, 4.46, 39.23], [-5.62, 4.46, 39.26], [-5.39, 6.99, 38.93], [-7.83, 3.19, 38.98], [-7.64, 0.68, 38.88], [-10.9, 0.7, 38.65], [-10.12, 4.61, 38.03], [-11.97, 1.98, 38.28], [-9.62, 0.4, 37.56], [-2.56, 6.08, 57.27], [-0.15, 4.55, 56.58], [-2.05, 1.85, 56.74], [-1.25, 5.82, 56.22], [-4.5, 5.82, 55.88], [-4.35, 3.32, 55.84], [-0.13, 7.15, 55.99], [-13.15, 2.07, 55.54], [-3.2, 2.06, 55.55], [-2.2, 5.43, 54.83], [-4.2, 0.68, 55.21], [-2.2, 2.35, 54.18], [-13.1, 3.91, 53.87], [-4.5, 5.79, 53.39], [-12.84, 1.08, 53.33], [-5.4, 4.47, 52.73], [-2.08, 4.43, 52.65], [-1.93, 7.1, 52.46], [-4.26, 3.27, 52.31], [-4.09, 0.67, 52.25], [-0.79, 0.71, 52.09], [-13.06, 4.95, 51.52], [-1.7, 2.05, 51.51], [-12.91, 0.24, 50.86], [-4.06, 6.3, 50.65], [-2.09, 4.49, 50.0], [-3.91, 1.59, 49.99], [-3.0, 5.83, 49.41], [-12.87, 5.89, 49.25], [-12.68, 3.27, 49.13], [-1.89, 7.08, 49.03], [-1.7, 2.09, 48.91], [-4.97, 2.02, 48.74], [-4.07, 5.39, 48.16], [-12.48, 0.68, 48.15], [-3.92, 2.5, 47.5], [-1.66, 4.04, 47.29], [-12.88, 5.86, 46.64], [-1.51, 1.15, 46.63], [-0.6, 4.52, 46.06], [-3.87, 4.45, 45.89], [-3.68, 7.07, 45.77], [-12.67, 3.27, 45.67], [-12.48, 0.65, 45.55], [-2.57, 0.71, 45.38], [-1.67, 4.95, 44.8], [-3.48, 2.05, 44.79], [-1.51, 0.24, 44.15], [-12.43, 6.3, 43.93], [-3.87, 4.49, 43.29], [-12.28, 1.59, 43.28], [-4.8, 5.83, 42.7], [-1.5, 5.86, 42.56], [-1.31, 3.26, 42.47], [-3.65, 7.04, 42.33], [-3.5, 2.13, 42.18], [-0.16, 2.06, 42.05], [-12.52, 5.45, 41.46], [-1.03, 0.72, 41.38], [-12.22, 2.64, 40.93], [-3.34, 4.25, 40.61], [-1.37, 5.86, 39.44], [-3.32, 1.13, 40.01], [-2.38, 4.47, 39.21], [-12.21, 4.46, 39.25], [-12.01, 7.0, 38.89], [-1.22, 3.21, 38.97], [-1.05, 0.72, 38.88], [-4.33, 0.73, 38.67], [-3.55, 4.62, 38.02], [-5.44, 1.96, 38.29], [-3.07, 0.5, 37.55]], "relaxed_positions_A": [[-8.78, 0.0, 6.73], [-6.58, 1.27, 8.44], [-8.78, 2.54, 10.5], [-8.79, 0.0, 12.54], [-6.59, 1.27, 14.26], [-8.79, 2.54, 17.27], [-6.59, 3.8, 18.99], [-6.59, 1.27, 21.03], [-8.79, 2.54, 23.06], [-6.59, 3.8, 24.78], [-6.59, 1.27, 27.8], [-8.79, 2.54, 29.51], [-8.79, 0.0, 31.57], [-6.59, 1.3, 33.61], [-8.78, 2.55, 35.33], [-10.98, 3.81, 6.73], [-8.78, 5.08, 8.44], [-10.98, 6.34, 10.5], [-10.98, 3.8, 12.54], [-8.79, 5.07, 14.26], [-10.98, 6.34, 17.27], [-8.79, 7.61, 18.99], [-8.79, 5.07, 21.03], [-10.98, 6.34, 23.06], [-8.79, 7.61, 24.78], [-8.79, 5.07, 27.8], [-10.98, 6.34, 29.51], [-10.94, 3.78, 31.54], [-8.79, 5.07, 33.64], [-11.06, 6.29, 35.29], [-4.39, 0.0, 6.73], [-2.19, 1.27, 8.44], [-4.39, 2.54, 10.5], [-4.39, 0.0, 12.54], [-2.2, 1.27, 14.26], [-4.39, 2.54, 17.27], [-2.2, 3.8, 18.99], [-2.2, 1.27, 21.03], [-4.39, 2.54, 23.06], [-2.2, 3.8, 24.78], [-2.2, 1.27, 27.8], [-4.39, 2.54, 29.51], [-4.41, 0.0, 31.54], [-2.2, 1.25, 33.58], [-4.37, 2.55, 35.26], [-6.58, 3.81, 6.73], [-4.39, 5.08, 8.44], [-6.59, 6.34, 10.5], [-6.59, 3.8, 12.54], [-4.39, 5.07, 14.26], [-6.59, 6.34, 17.27], [-4.39, 7.61, 18.99], [-4.39, 5.07, 21.03], [-6.59, 6.34, 23.06], [-4.39, 7.61, 24.78], [-4.39, 5.07, 27.8], [-6.59, 6.34, 29.51], [-6.59, 3.8, 31.59], [-4.38, 5.06, 33.6], [-6.6, 6.33, 35.39], [-13.17, 0.0, 6.73], [-10.98, 1.27, 8.44], [-13.18, 2.54, 10.5], [-13.18, 0.0, 12.54], [-10.98, 1.27, 14.26], [-13.18, 2.54, 17.27], [-10.98, 3.8, 18.99], [-10.98, 1.27, 21.03], [-13.18, 2.54, 23.06], [-10.98, 3.8, 24.78], [-10.98, 1.27, 27.8], [0.0, 2.54, 29.51], [-13.16, 7.61, 31.55], [-10.99, 1.24, 33.63], [-0.05, 2.52, 35.3], [-2.19, 3.81, 6.73], [-13.17, 5.08, 8.44], [-2.19, 6.34, 10.5], [-2.2, 3.8, 12.54], [0.0, 5.07, 14.26], [-2.2, 6.34, 17.27], [0.0, 7.61, 18.99], [0.0, 5.07, 21.03], [-2.2, 6.34, 23.06], [0.0, 7.61, 24.78], [-13.18, 5.07, 27.8], [-2.2, 6.34, 29.51], [-2.24, 3.8, 31.54], [-0.0, 5.07, 33.54], [-2.12, 6.3, 35.27], [-9.13, 6.06, 57.28], [-6.73, 4.54, 56.58], [-8.63, 1.84, 56.74], [-7.82, 5.81, 56.23], [-11.07, 5.81, 55.89], [-10.93, 3.3, 55.84], [-6.71, 7.13, 55.99], [-6.54, 2.06, 55.55], [-9.78, 2.05, 55.55], [-8.77, 5.42, 54.83], [-10.78, 0.67, 55.22], [-8.78, 2.34, 54.19], [-6.49, 3.9, 53.88], [-11.07, 5.78, 53.4], [-6.24, 1.06, 53.34], [-11.98, 4.46, 52.74], [-8.65, 4.42, 52.65], [-8.51, 7.09, 52.46], [-10.84, 3.25, 52.32], [-10.67, 0.65, 52.26], [-7.37, 0.7, 52.09], [-6.46, 4.94, 51.52], [-8.28, 2.04, 51.51], [-6.31, 0.22, 50.87], [-10.64, 6.29, 50.65], [-8.67, 4.48, 50.01], [-10.49, 1.58, 50.0], [-9.58, 5.81, 49.42], [-6.26, 5.88, 49.25], [-6.07, 3.26, 49.13], [-8.47, 7.06, 49.03], [-8.28, 2.08, 48.91], [-11.55, 2.01, 48.74], [-10.65, 5.38, 48.17], [-5.87, 0.67, 48.16], [-10.5, 2.48, 47.51], [-8.23, 4.03, 47.3], [-6.27, 5.85, 46.65], [-8.08, 1.14, 46.64], [-7.18, 4.51, 46.06], [-10.45, 4.44, 45.89], [-10.26, 7.06, 45.77], [-6.06, 3.26, 45.68], [-5.88, 0.63, 45.56], [-9.15, 0.7, 45.39], [-8.24, 4.94, 44.81], [-10.06, 2.04, 44.8], [-8.09, 0.22, 44.15], [-5.83, 6.29, 43.94], [-10.45, 4.48, 43.29], [-5.68, 1.58, 43.29], [-11.38, 5.81, 42.7], [-8.08, 5.85, 42.55], [-7.9, 3.25, 42.48], [-10.24, 7.03, 42.34], [-10.08, 2.12, 42.18], [-6.74, 2.05, 42.06], [-5.92, 5.42, 41.47], [-7.61, 0.71, 41.4], [-5.63, 2.64, 40.94], [-9.94, 4.23, 40.63], [-7.95, 5.85, 39.52], [-9.92, 1.1, 40.01], [-8.97, 4.47, 39.24], [-5.62, 4.47, 39.24], [-5.4, 7.0, 38.94], [-7.83, 3.2, 38.99], [-7.64, 0.68, 38.89], [-10.9, 0.71, 38.65], [-10.12, 4.64, 38.04], [-11.94, 2.0, 38.27], [-9.62, 0.4, 37.56], [-2.54, 6.06, 57.28], [-0.14, 4.54, 56.58], [-2.04, 1.84, 56.74], [-1.23, 5.81, 56.23], [-4.48, 5.81, 55.89], [-4.34, 3.3, 55.84], [-0.12, 7.13, 55.99], [-13.13, 2.06, 55.55], [-3.19, 2.05, 55.55], [-2.19, 5.42, 54.83], [-4.19, 0.67, 55.22], [-2.19, 2.34, 54.19], [-13.08, 3.9, 53.88], [-4.48, 5.78, 53.4], [-12.83, 1.06, 53.34], [-5.39, 4.46, 52.74], [-2.06, 4.42, 52.65], [-1.92, 7.09, 52.46], [-4.25, 3.25, 52.32], [-4.08, 0.65, 52.26], [-0.78, 0.7, 52.09], [-13.05, 4.94, 51.52], [-1.69, 2.04, 51.51], [-12.9, 0.22, 50.87], [-4.05, 6.29, 50.65], [-2.08, 4.48, 50.01], [-3.9, 1.58, 50.0], [-2.99, 5.81, 49.42], [-12.85, 5.88, 49.25], [-12.66, 3.26, 49.13], [-1.88, 7.06, 49.03], [-1.69, 2.08, 48.91], [-4.96, 2.01, 48.74], [-4.06, 5.38, 48.17], [-12.46, 0.67, 48.16], [-3.91, 2.48, 47.51], [-1.64, 4.03, 47.3], [-12.86, 5.85, 46.65], [-1.49, 1.14, 46.64], [-0.59, 4.51, 46.06], [-3.86, 4.44, 45.89], [-3.67, 7.06, 45.77], [-12.65, 3.26, 45.68], [-12.47, 0.63, 45.56], [-2.56, 0.7, 45.39], [-1.65, 4.94, 44.81], [-3.47, 2.04, 44.8], [-1.5, 0.22, 44.15], [-12.42, 6.29, 43.94], [-3.86, 4.48, 43.29], [-12.27, 1.58, 43.29], [-4.79, 5.81, 42.71], [-1.49, 5.85, 42.55], [-1.3, 3.25, 42.48], [-3.65, 7.03, 42.34], [-3.49, 2.13, 42.19], [-0.16, 2.04, 42.06], [-12.52, 5.43, 41.47], [-1.03, 0.71, 41.39], [-12.23, 2.63, 40.93], [-3.33, 4.26, 40.63], [-1.37, 5.88, 39.47], [-3.33, 1.15, 40.01], [-2.38, 4.49, 39.22], [-12.2, 4.47, 39.24], [-12.02, 7.01, 38.89], [-1.23, 3.22, 38.97], [-1.06, 0.73, 38.89], [-4.32, 0.73, 38.66], [-3.55, 4.64, 38.04], [-5.44, 1.97, 38.29], [-3.06, 0.5, 37.56]], "largest_force_eV_per_A": 0.06}, "notes_on_the_results": {"warnings": ["Spin–orbit coupling may close or invert Bi₂Te₃'s gap, so its edges may be out by a few tenths of an eV.", "In the slab of LaVO₄, the elements' potentials have shifted from the bulk's by amounts that differ by 0.30 eV, and their mean places its edges.", "The comparison with measurements had no search of the whole zone, and took every spin–orbit shift from r²SCAN, so it doesn't test how the edges of Bi₂Te₃ are found here."]}, "run_times": ["structure search with the learned potential PET-MAD and D3 (234 atoms): 737 s on 16 vCPUs (AMD EPYC).", "r²SCAN+rVV10 potentials and edges of a bulk crystal in our DFT code, 2 runs (5 to 24 atoms): 7 to 20 s each on 16 vCPUs (AMD EPYC).", "HSE06 band edges of a bulk crystal in our DFT code (5 atoms): 10 s on 16 vCPUs (AMD EPYC).", "HSE06 band edges of a bulk crystal in our DFT code (24 atoms): 9 s on 60 vCPUs (AMD EPYC).", "r²SCAN+rVV10 relaxation of a slab in our DFT code, 3 runs (90 to 234 atoms): 91 to 2,683 s each on 16 vCPUs (AMD EPYC, Intel Xeon).", "r²SCAN+rVV10 single point of a slab in our DFT code (234 atoms): 345 s on 60 vCPUs (Intel Xeon).", "r²SCAN+rVV10 single point of a slab in our DFT code, 2 runs (90 to 144 atoms): 89 to 103 s each on 16 vCPUs (AMD EPYC).", "HSE06 band edges of Bi₂Te₃, at listed points and over the zone, in our DFT code (5 atoms): 14 s on 16 vCPUs (AMD EPYC).", "HSE06 band edges of Bi₂Te₃ over the zone, without and with spin–orbit coupling, each started from r²SCAN, in our DFT code (5 atoms): 174 s on 16 vCPUs (Intel Xeon).", "HSE06 band edges of LaVO₄, at listed points and over the zone, in our DFT code (24 atoms): 24 s on 16 vCPUs (AMD EPYC)."]}